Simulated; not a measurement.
{"property": "how strain changes a point defect's energies", "host": "β-Ga2O3", "formula": "Ga2O3", "defect": "S on a site of O", "symbol": "S_O", "method": "Plane-wave PAW DFT, in a supercell of 170 sites with one k-point away from Γ, Gaussian smearing of 0.01 eV and no symmetry, at 0 K and without vibrations, dispersion or spin–orbit coupling. Each charge starts from its own lowest site, structure and spin, which a search of many sites, rebonded shapes and random moves had found in r²SCAN and HSE06, without strain and with an older build. HSE06 relaxed the atoms to 0.005 eV/Å without strain, and to 0.01 at each strain of the series. DD-r²SCAN and r²SCAN each moved the atoms again, without strain. Each method has its own lattice and elastic constants, and its cutoff's middle is 510 eV in HSE06, 570 eV in DD-r²SCAN and 570 eV in r²SCAN. DD-r²SCAN is a dielectric-dependent global hybrid on r²SCAN, whose 26.5% of exact exchange is the inverse of r²SCAN's optical permittivity. G₀W₀ gives only the slope of the host's gap, on r²SCAN's orbitals and lattice and among 4×2×2 k-points, and warned that its gap or screening isn't converged. Each relaxed cell was searched for lower electronic states. A strained one starts from the unstrained structure and magnetic order, so another form may come lower under strain. Dipoles come from the stress less the perfect supercell's, averaged over the defect's own symmetry. Charged formation energies have Kumagai and Oba's correction, with r²SCAN's static permittivity and its slope in the strain. Their dipoles take the band edge's own slope, in place of the program's estimated offset.", "known_error": "Against measurements, and as a share of their mean size, HSE06 missed the volumes of 12 dopants in Si, Ge, GaAs and diamond by 20% on average, the pressure shifts of 16 levels in Si, Ge, GaAs and InP by 19%, and the traceless dipoles of 6 defects in Si and diamond by 26%, with every clear sign right. Most of those levels' shifts are largely the band's own. No other host was checked, and so no oxide or nitride.", "definitions": "Strain and stress are positive in tension. The conventional cell's a lies along x and its b in the plane of x and y, and tensors are listed as xx, yy, zz, yz, xz and xy. The elastic dipole is minus the formation energy's slope in the strain, with the atoms' chemical potentials fixed. The relaxation volume is that energy's slope in the pressure, where 1 Å³ is 6.24 meV/GPa. It's the crystal's change of volume at a fixed number of sites. An atom's listed neighbours are only its nearest, and may leave out bonds that are over about a tenth longer. A charged defect's values depend on where its electrons go, and have the Fermi level tied to the valence band's top unless they name the conduction band. Where a strain splits either edge, dipoles and slopes take its mean, while the series takes the highest valence state and the lowest conduction one. Under biaxial strain the crystal is a film on the named plane with a free face, and under uniaxial stress a bar along the named direction with free sides, both by linear elasticity. The values hold only for the printed form and its copies under the host's symmetry. Any form on an unlike site or along an unlike bond wasn't strained, though it can lie close in energy and have slopes of the other sign.", "notes": ["By the search it can also take the charge +4, at which it wasn't strained."], "host_crystal": {"space_group": "C2/m", "a_b_c_Å": {"HSE06": [12.279, 3.042, 5.808], "DD-r²SCAN": [12.163, 3.017, 5.77], "r²SCAN": [12.256, 3.04, 5.809]}, "β_in_HSE06_degrees": 103.8, "volume_per_atom_Å3": {"HSE06": 10.53, "DD-r²SCAN": 10.28, "r²SCAN": 10.51}, "bulk_modulus_GPa": {"HSE06": 181, "DD-r²SCAN": 197, "r²SCAN": 181}, "elastic_constants_in_HSE06_GPa": {"C11": 246, "C12": 127, "C13": 135, "C15": -19, "C22": 357, "C23": 81, "C25": 14, "C33": 358, "C35": 8, "C44": 52, "C46": 18, "C55": 76, "C66": 99}, "band_gap_eV": {"HSE06": 4.19, "DD-r²SCAN": 5.74, "r²SCAN": 3.02}, "gap_under_pressure_meV_per_GPa": {"HSE06": 46.3, "DD-r²SCAN": 44.7, "r²SCAN": 45.0, "G₀W₀": 53.8}, "dipole_to_add_per_unit_charge_for_the_conduction_band_in_HSE06_eV": [8.4, 7.8, 9.0, 0.0, -0.6, 0.0]}, "states": [{"charge": 2, "net_spin_μB": 0, "structure_in_HSE06": {"point_group_within_0.1_Å": "1", "in_words": "One S has 1 O at 1.67 Å and 2 Ga at 2.25 to 2.36 Å, and lies 0.69 Å from a site of O, which in the perfect crystal has 3 neighbours at a mean 1.91 Å. The host's other largest moves are O by 0.82 Å and Ga by 0.48 Å.", "nearest_atoms_Å": ["S 0.00 0.00 0.00", "O -1.40 0.77 0.49", "Ga 1.18 -0.21 1.91", "Ga 0.95 1.44 -1.61"]}, "Bader_charges_and_volumes_in_HSE06": "S +0.00 e and 17.1 Å³; the perfect host's Ga +2.01 e and 7.7 Å³; the perfect host's O -1.34 e and 12.4 Å³", "elastic_dipole_eV": {"HSE06": [5.6, 15.7, 18.8, 1.0, 3.9, 4.6], "DD-r²SCAN": [6.3, 16.9, 19.7, 0.8, 4.4, 5.0], "r²SCAN": [5.4, 15.4, 18.3, 0.8, 3.7, 4.7]}, "relaxation_volume_Å3": {"HSE06": 10.9, "DD-r²SCAN": 10.6, "r²SCAN": 10.5}, "relaxation_volume_with_the_Fermi_level_at_the_conduction_band_Å3": {"HSE06": 25.7, "DD-r²SCAN": 24.9, "r²SCAN": 25.0}, "slopes_of_the_formation_energy": {"meV_per_%_of_biaxial_strain": {"(0 0 1)": {"HSE06": -104, "DD-r²SCAN": -115, "r²SCAN": -99}}, "meV_per_%_of_strain_under_uniaxial_stress": {"[1 0 0]": {"HSE06": 37, "DD-r²SCAN": 34, "r²SCAN": 38}}}}, {"charge": 0, "net_spin_μB": 0, "structure_in_HSE06": {"point_group_within_0.1_Å": "m", "in_words": "One S has 3 Ga at 2.19 to 2.28 Å, and lies 0.44 Å from a site of O, which in the perfect crystal has 3 neighbours at a mean 1.91 Å. The host's other largest moves are Ga by 0.30 Å.", "nearest_atoms_Å": ["S 0.00 0.00 0.00", "Ga -0.98 0.00 -1.95", "Ga -0.79 -1.63 1.38", "Ga -0.80 1.64 1.37"]}, "Bader_charges_and_volumes_in_HSE06": "S -1.01 e and 20.2 Å³", "elastic_dipole_eV": {"HSE06": [9.6, 12.2, 17.4, 0.0, -0.2, 0.0], "DD-r²SCAN": [10.7, 13.6, 18.8, 0.0, -0.2, 0.0], "r²SCAN": [10.1, 12.6, 17.4, 0.0, -0.2, 0.0]}, "relaxation_volume_Å3": {"HSE06": 11.1, "DD-r²SCAN": 11.1, "r²SCAN": 11.3}, "slopes_of_the_formation_energy": {"meV_per_%_of_biaxial_strain": {"(0 0 1)": {"HSE06": -113, "DD-r²SCAN": -124, "r²SCAN": -117}}, "meV_per_%_of_strain_under_uniaxial_stress": {"[1 0 0]": {"HSE06": -4, "DD-r²SCAN": -6, "r²SCAN": -6}}}}], "levels": [{"transition": "(+2/0)", "above_the_valence_band_eV": {"HSE06": 1.56, "DD-r²SCAN": 2.19, "r²SCAN": 0.65}, "growth_of_its_distance_from_the_valence_band_meV_per_GPa": {"HSE06": 1, "DD-r²SCAN": 2, "r²SCAN": 3}, "growth_of_its_distance_from_the_conduction_band_meV_per_GPa": {"HSE06": 46, "DD-r²SCAN": 43, "r²SCAN": 43}}], "agreement_of_the_methods": "Each of the defect's volumes and slopes has 3 methods. Of the 7 that aren't close to zero, they agree on every sign, and their range is a median 7% of the largest size. They agree on the order of the charges' volumes.", "series_in_HSE06": {"hydrostatic_pressure": {"volume_change_%": [-1.5, 0.0, 1.5], "pressure_GPa": [2.8, 0.0, -2.63], "band_gap_eV": [4.316, 4.19, 4.065], "charge_+2": {"change_in_formation_energy_meV": [186, 0, -186], "the_same_at_the_conduction_band_meV": [438, 0, -436], "mean_distance_from_S_to_its_1_nearest_O_Å": [1.667, 1.667, 1.666]}, "charge_0": {"change_in_formation_energy_meV": [191, 0, -185], "mean_distance_from_S_to_its_3_nearest_Ga_Å": [2.239, 2.247, 2.255]}, "(+2/0)_above_the_valence_band_eV": [1.566, 1.564, 1.564]}, "biaxial_strain_on_(0 0 1)": {"strain_%": [-2.0, -1.0, 0.0, 1.0, 2.0], "stress_GPa": [-7.17, -3.62, 0.0, 3.62, 7.17], "volume_change_per_unit_strain": 1.39, "band_gap_eV": [4.386, 4.293, 4.19, 4.038, 3.861], "rise_of_the_valence_top_beyond_its_mean_slope_meV": [-2, -1, 0, 41, 98], "charge_+2": {"change_in_formation_energy_meV": [214, 105, 0, -22, -11], "the_same_at_the_conduction_band_meV": [606, 310, 0, -326, -669], "mean_distance_from_S_to_its_1_nearest_O_Å": [1.668, 1.668, 1.667, 1.666, 1.666]}, "charge_0": {"change_in_formation_energy_meV": [237, 116, 0, -112, -221], "mean_distance_from_S_to_its_3_nearest_Ga_Å": [2.244, 2.245, 2.247, 2.25, 2.253]}, "(+2/0)_above_the_valence_band_eV": [1.575, 1.569, 1.564, 1.519, 1.459]}, "uniaxial_stress_along_[1 0 0]": {"strain_%": [-1.0, 0.0, 1.0], "stress_GPa": [-1.6, 0.0, 1.59], "volume_change_per_unit_strain": 0.39, "band_gap_eV": [4.221, 4.19, 4.157], "charge_+2": {"change_in_formation_energy_meV": [-38, 0, 43], "the_same_at_the_conduction_band_meV": [24, 0, -24], "mean_distance_from_S_to_its_1_nearest_O_Å": [1.667, 1.667, 1.667]}, "charge_0": {"change_in_formation_energy_meV": [5, 0, -5], "mean_distance_from_S_to_its_3_nearest_Ga_Å": [2.25, 2.247, 2.245]}, "(+2/0)_above_the_valence_band_eV": [1.585, 1.564, 1.54]}}, "run_times": ["HSE06 relaxation and search for lower states of the perfect supercell, in the DFT code (170 atoms): 29 s on one H200.", "HSE06 relaxation and search for lower states, in the DFT code, 2 runs (170 atoms): 33 to 36 s each on one H100.", "HSE06 relaxations and searches for lower states under strain of the perfect supercell, in the DFT code, 2 runs (170 atoms): 53 to 57 s each on one H200.", "HSE06 relaxations and searches for lower states under strain of the perfect supercell, in the DFT code (170 atoms): 91 s on one H100.", "HSE06 relaxations and searches for lower states under strain, in the DFT code, 2 runs (170 atoms): 197 to 199 s each on one H100.", "DD-r²SCAN relaxation and search for lower states of the perfect supercell, in the DFT code (170 atoms): 42 s on one H200.", "DD-r²SCAN relaxation and search for lower states, in the DFT code, 2 runs (170 atoms): 39 to 44 s each on one H100.", "r²SCAN relaxation and search for lower states of the perfect supercell, in the DFT code (170 atoms): 139 s on 8 vCPUs (AMD EPYC).", "r²SCAN relaxation and search for lower states, in the DFT code, 2 runs (170 atoms): 224 to 541 s each on 8 vCPUs (Intel Xeon)."]}